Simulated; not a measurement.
{"material": "Fdd2 Ba₃P₄(110) on I-42d AgAlS₂(101)", "family": "junctions of semiconductors and insulators", "design": {"substrate": "AgAlS2", "film": "Ba3P4", "fit": 1}, "method": "One abrupt interface between two stoichiometric slabs in vacuum, at 0 K, with the film strained to the substrate. Indices are on the axes of each space group's standard setting. Each crystal was relaxed beforehand in r²SCAN+rVV10 in VASP. The learned potential PET-MAD ranked its faces and endings, and with D3 chose the arrangement, and but for magnetic metals and some other magnets set the film's thinning and inner displacements and each slab's far face, which DFT holds as they are. r²SCAN+rVV10 in our DFT code (PAW, 480 eV, dipole correction) relaxed up to 6 Å on each side of the interface, and the same atoms of each slab alone, for up to three pairs of endings. The values are those of the pair with the highest work of separation less the cost of its two cuts, which is the potential's less what the bare slabs gain in DFT. Band edges are those of the unstrained bulk crystals in HSE06, plus any spin–orbit shift from r²SCAN in VASP, lined up by the atoms' potentials in each slab's middle, and followed to the interface along any field there.", "check_against_measurements": {"summary": "The valence offsets were compared with published measurements on 103 pairs, whatever face was measured, and the conduction offsets on 40, many of them derived from measured gaps. They were 0.91 and 0.93 eV off (root mean square). Half of the valence offsets were within 0.38 eV, but 19 missed by over 1 eV, and the worst by 3.9 eV. Sorted afterwards, those with a face that is said to be made neutral by a partly filled plane, or with a warning of a field, did no better than predicting no change, and those with a gap of over 6 eV were about 1.2 eV off. The work and the dipole are unchecked. About a fifth of the library was added after this comparison: most of its magnets, ordered alloys and semimetals, every crystal of over 24 atoms, and those with Pr, Nd or a noble gas.", "properties": {"valence offset": {"bar": "missed, with a mean error in a change of 0.92 eV, against a bar of 0.35 and 1.76 for predicting no change", "least_change_taken_as_resolved": "0.95 eV"}, "conduction offset": {"bar": "missed, with a mean error in a change of 0.70 eV, against a bar of 0.35 and 1.42 for predicting no change", "least_change_taken_as_resolved": "0.95 eV"}}}, "known_limit": "Our DFT code often warns that a k-mesh, which is shifted off Γ, lacks the crystal's symmetry. For 107 bulk crystals with that warning, the HSE06 gaps were within 0.1 eV of VASP's. Its effect on the slabs is untested.", "warnings": ["Nothing tests how far the two crystals would react in time, or whether this interface could be grown. Other faces, endings or oxygen contents can give very different values."], "caution": "Some of these results are doubtful; see the notes after them.", "substrate": {"formula": "AgAlS2", "space_group": "I-42d", "lattice_lengths_A": [5.707, 5.707, 10.278], "face": "(101)", "cells_in_the_ending": 1, "outer_planes_before_relaxing": "Ag, S at 0.6 Å, Ag at 1.2 Å, S at 2.1 Å", "on_the_relaxed_bare_face": "each element's outermost atom lies at a depth of 0.0 Å for S, 0.4 Å for Ag and 2.0 Å for Al", "hse06_gap_eV": 3.19, "r2scan_rvv10_gap_without_spin_orbit_coupling_eV": 2.51, "spin_orbit_coupling_included": true, "bare_ionisation_energy_eV": 6.63, "bare_electron_affinity_eV": 3.44}, "film": {"formula": "Ba3P4", "space_group": "Fdd2", "lattice_lengths_A": [14.824, 18.217, 6.184], "face": "(110)", "cells_in_the_ending": 1, "outer_planes_before_relaxing": "P, Ba₂ at 0.7 Å, P₃ at 1.8 Å, Ba₂ at 2.6 Å", "on_the_relaxed_bare_face": "each element's outermost atom lies at a depth of 0.0 Å for P and 0.6 Å for Ba", "note": "The lattice lengths are the unstrained crystal's, and the bare levels the strained film's.", "hse06_gap_eV": 1.07, "r2scan_rvv10_gap_without_spin_orbit_coupling_eV": 0.64, "spin_orbit_coupling_included": true, "bare_ionisation_energy_eV": 3.23, "bare_electron_affinity_eV": 2.16}, "fit": "2 cells of Ba₃P₄(110) on 4 of AgAlS₂(101), with [1-10] along [010], in 134.2 Å² and 240 atoms; the film is strained by −2.8% and −4.9% in the plane and +2.7% along its normal", "values": {"valence_offset_eV": 1.9, "conduction_offset_eV": -0.22, "work_of_separation_J_per_m2": 1.05, "shortest_distance_across_A": 2.4, "interface_dipole_eV": -1.51, "alignment": "straddling (type I), with the lower conduction edge in Ba₃P₄ and the higher valence edge in Ba₃P₄"}, "standard_errors": {}, "definitions": {"valence_offset_eV": "The film's valence edge less the substrate's.", "conduction_offset_eV": "The film's conduction edge less the substrate's.", "work_of_separation_J_per_m2": "The energy to part the interface into two relaxed slabs, with the film still strained.", "shortest_distance_across_A": "The shortest distance between an atom of the substrate and one of the film.", "interface_dipole_eV": "How far joining raises the film's levels against the substrate's, from where a common vacuum level puts them."}, "search": ["the learned potential PET-MAD, with D3's dispersion, relaxed 64 placings of 2 pairs of endings, and has a work of separation of 1.06 J/m² for this one", "AgAlS₂ ends, before relaxing and in one cell of its face, in Ag, S at 0.6 Å, Ag at 1.2 Å, S at 2.1 Å", "Ba₃P₄ ends, before relaxing and in one cell of its face, in P, Ba₂ at 0.7 Å, P₃ at 1.8 Å, Ba₂ at 2.6 Å"], "other_endings": ["in the same DFT with AgAlS₂ ending in S, Al at 0.4 Å, S at 1.0 Å, Al at 1.7 Å, which ranks 0.25 J/m² behind: valence offset +2.52 eV, conduction offset +0.40 eV, dipole −1.23 eV and work of separation 0.80 J/m², with a bare ionisation energy of 6.98 eV for AgAlS₂ and P–Al nearest across (its joined cell's furthest atom, of Ba, moved 1.14 Å)"], "bonding": "shortest distance across 2.40 Å (P–Ag, the film's atom first); contacts within 1.17 times their covalent radii and 0.7 Å of both atoms' shortest: P–Ag 5.2 per nm² at 2.40–2.50 Å, Ba–S 6.7 per nm² at 3.11–3.70 Å, Ba–Ag 1.5 per nm² at 3.73–3.75 Å", "structure": {"cell_A": [[-11.415, 0.0, 0.0], [0.0, -11.756, 0.0], [0.0, 0.0, 57.6]], "symbols": "S Al S Al S Ag S Ag S Al S Al S Ag S Ag S Al S Al S Ag S Ag S Al S Al S Ag S Ag S Al S Al S Ag S Ag S Al S Al S Ag S Ag S Al S Al S Ag S Ag S Al S Al S Ag S Ag S Al S Al S Ag S Ag S Al S Al S Ag S Ag S Al S Al S Ag S Ag S Al S Al S Ag S Ag S Al S Al S Ag S Ag S Al S Al S Ag S Ag S Al S Al S Ag S Ag S Al S Al S Ag S Ag P Ba Ba P P P Ba Ba P P P Ba Ba P P Ba Ba P P P Ba Ba P P P Ba Ba P P Ba Ba P P P Ba Ba P P P Ba Ba P P Ba Ba P P P Ba Ba P P P Ba Ba P P Ba Ba P P P Ba Ba P P P Ba Ba P P Ba Ba P P P Ba Ba P P P Ba Ba P P Ba Ba P P P Ba Ba P P P Ba Ba P P Ba Ba P P P Ba Ba P P P Ba Ba P", "substrate_atoms": 128, "positions_from_the_learned_potential_A": [[-4.35, -5.53, 7.28], [-5.34, -3.91, 8.3], [-4.48, -1.9, 8.08], [-5.73, -0.21, 8.83], [-7.25, -4.28, 9.35], [-2.99, -2.29, 10.09], [-1.16, -0.62, 10.76], [-5.7, -4.68, 11.34], [-4.28, -2.74, 12.23], [-5.71, -1.05, 12.63], [-7.39, -5.11, 13.26], [-2.85, -3.3, 13.88], [-1.43, -1.6, 14.29], [-5.71, -5.54, 15.13], [-4.03, -3.73, 15.75], [-5.71, -1.91, 16.38], [-7.13, -5.85, 17.22], [-2.85, -4.16, 17.62], [-1.68, -2.34, 18.25], [-2.85, -0.52, 18.87], [-4.28, -4.71, 19.28], [-5.71, -2.77, 20.12], [-4.03, -0.96, 20.74], [-2.92, -5.07, 21.41], [-7.1, -3.14, 22.21], [-2.94, -1.45, 22.65], [-4.65, -5.52, 23.35], [-5.77, -3.61, 23.95], [-4.33, -1.88, 24.41], [-8.6, -6.0, 25.24], [-6.72, -4.14, 25.88], [-2.36, -1.92, 26.24], [-1.49, -11.4, 7.28], [-2.49, -9.78, 8.3], [-1.62, -7.78, 8.08], [-2.88, -6.08, 8.83], [-4.39, -10.16, 9.35], [-0.14, -8.17, 10.09], [-9.72, -6.5, 10.76], [-2.85, -10.56, 11.34], [-1.43, -8.62, 12.23], [-2.85, -6.93, 12.63], [-4.53, -10.99, 13.26], [0.0, -9.17, 13.88], [-9.99, -7.48, 14.29], [-2.85, -11.42, 15.13], [-1.18, -9.6, 15.75], [-2.85, -7.79, 16.38], [-4.28, -11.73, 17.22], [-11.42, -10.03, 17.62], [-10.24, -8.22, 18.25], [0.0, -6.4, 18.87], [-1.43, -10.59, 19.28], [-2.85, -8.65, 20.12], [-1.18, -6.83, 20.74], [-0.14, -11.02, 21.42], [-4.3, -9.03, 22.14], [-11.4, -7.34, 22.58], [-1.84, -11.37, 23.32], [-3.02, -9.53, 23.92], [-1.47, -7.88, 24.21], [-5.92, -11.37, 25.52], [-4.05, -9.73, 25.86], [-0.59, -8.59, 26.43], [-10.05, -5.53, 7.28], [-11.05, -3.91, 8.3], [-10.18, -1.9, 8.08], [-0.02, -0.21, 8.83], [-1.54, -4.28, 9.35], [-8.7, -2.29, 10.09], [-6.87, -0.62, 10.76], [-11.41, -4.68, 11.34], [-9.99, -2.74, 12.23], [0.0, -1.05, 12.63], [-1.68, -5.11, 13.26], [-8.56, -3.3, 13.88], [-7.13, -1.6, 14.29], [0.0, -5.54, 15.13], [-9.74, -3.73, 15.75], [-0.0, -1.91, 16.38], [-1.43, -5.85, 17.22], [-8.56, -4.16, 17.62], [-7.39, -2.34, 18.25], [-8.56, -0.52, 18.87], [-9.99, -4.71, 19.28], [0.0, -2.77, 20.12], [-9.74, -0.96, 20.74], [-8.61, -5.05, 21.38], [-1.45, -3.1, 22.19], [-8.53, -1.44, 22.58], [-10.2, -5.56, 23.33], [-0.06, -3.74, 23.86], [-9.93, -2.1, 24.25], [-2.46, -5.59, 24.42], [-1.13, -4.07, 25.76], [-8.36, -2.26, 26.2], [-7.2, -11.4, 7.28], [-8.2, -9.78, 8.3], [-7.33, -7.78, 8.08], [-8.58, -6.08, 8.83], [-10.1, -10.16, 9.35], [-5.84, -8.17, 10.09], [-4.02, -6.5, 10.76], [-8.56, -10.56, 11.34], [-7.13, -8.62, 12.23], [-8.56, -6.93, 12.63], [-10.24, -10.99, 13.26], [-5.71, -9.17, 13.88], [-4.28, -7.48, 14.29], [-8.56, -11.42, 15.13], [-6.88, -9.6, 15.75], [-8.56, -7.79, 16.38], [-9.99, -11.73, 17.22], [-5.71, -10.03, 17.62], [-4.53, -8.22, 18.25], [-5.71, -6.4, 18.87], [-7.13, -10.59, 19.28], [-8.56, -8.65, 20.12], [-6.88, -6.83, 20.74], [-5.79, -10.98, 21.38], [-10.05, -9.05, 22.04], [-5.73, -7.37, 22.56], [-7.37, -11.4, 23.31], [-8.65, -9.56, 23.71], [-7.14, -7.94, 24.18], [-11.11, -11.71, 24.39], [-9.96, -9.83, 25.47], [-7.73, -9.5, 26.85], [-10.68, -9.93, 50.32], [-2.22, -10.07, 49.59], [-8.0, -8.63, 49.68], [-11.02, -8.63, 48.6], [-7.1, -5.61, 48.62], [-5.29, -4.37, 48.7], [-4.85, -7.26, 47.34], [-10.28, -5.75, 47.72], [-3.87, -4.31, 46.86], [-2.18, -5.74, 46.89], [-9.65, -8.7, 46.69], [-1.28, -8.62, 45.71], [-6.91, -10.13, 45.65], [-10.03, -10.09, 44.99], [-6.1, -7.17, 44.44], [-9.24, -7.17, 43.79], [-3.41, -5.67, 43.73], [-6.47, -5.8, 42.73], [-2.56, -8.6, 42.66], [-0.83, -7.27, 42.64], [-0.06, -10.2, 41.78], [-5.76, -8.75, 41.76], [-10.75, -7.25, 40.89], [-9.01, -8.59, 40.86], [-5.13, -5.8, 40.8], [-8.18, -5.66, 39.79], [-2.35, -7.18, 39.73], [-5.48, -7.15, 39.09], [-1.55, -10.11, 38.54], [-4.7, -10.11, 37.89], [-10.28, -8.61, 37.83], [-1.92, -8.74, 36.83], [-9.43, -5.66, 36.75], [-7.7, -4.33, 36.73], [-6.92, -7.26, 35.88], [-1.21, -5.81, 35.86], [-6.21, -4.31, 34.98], [-4.47, -5.65, 34.95], [-0.58, -8.74, 34.9], [-3.63, -8.6, 33.89], [-9.22, -10.12, 33.82], [-0.94, -10.09, 33.18], [-8.67, -7.14, 32.63], [-0.33, -7.33, 31.8], [-5.91, -5.71, 31.88], [-9.02, -5.79, 30.87], [-5.03, -8.68, 30.97], [-3.4, -7.26, 30.77], [-3.35, -10.23, 28.83], [-8.03, -8.77, 30.04], [-2.3, -7.22, 28.85], [-0.57, -8.66, 28.85], [-7.63, -5.8, 29.03], [-10.89, -5.68, 27.88], [-5.17, -6.87, 26.59], [-8.23, -7.15, 27.41], [-10.68, -4.05, 50.32], [-2.22, -4.19, 49.59], [-8.0, -2.75, 49.68], [-11.02, -2.75, 48.6], [-7.1, -11.49, 48.62], [-5.29, -10.25, 48.7], [-4.85, -1.38, 47.34], [-10.28, -11.63, 47.72], [-3.87, -10.19, 46.86], [-2.18, -11.62, 46.89], [-9.65, -2.82, 46.69], [-1.28, -2.75, 45.71], [-6.91, -4.25, 45.65], [-10.03, -4.21, 44.99], [-6.1, -1.29, 44.44], [-9.24, -1.29, 43.79], [-3.41, -11.55, 43.73], [-6.47, -11.68, 42.73], [-2.56, -2.72, 42.66], [-0.83, -1.39, 42.64], [-0.06, -4.32, 41.78], [-5.76, -2.87, 41.76], [-10.75, -1.37, 40.89], [-9.01, -2.72, 40.86], [-5.13, -11.68, 40.8], [-8.18, -11.54, 39.79], [-2.35, -1.3, 39.73], [-5.48, -1.27, 39.09], [-1.55, -4.23, 38.54], [-4.7, -4.23, 37.89], [-10.28, -2.74, 37.83], [-1.92, -2.86, 36.83], [-9.43, -11.54, 36.75], [-7.7, -10.21, 36.73], [-6.92, -1.38, 35.88], [-1.21, -11.69, 35.86], [-6.21, -10.19, 34.98], [-4.47, -11.53, 34.95], [-0.58, -2.86, 34.9], [-3.63, -2.72, 33.89], [-9.22, -4.24, 33.82], [-0.94, -4.21, 33.18], [-8.55, -1.33, 32.58], [-0.32, -1.16, 31.88], [-5.7, -11.65, 32.02], [-8.76, -11.65, 30.92], [-4.88, -2.88, 30.86], [-3.33, -1.36, 30.45], [-2.26, -4.36, 30.32], [-8.42, -2.83, 29.81], [-1.88, -1.49, 28.68], [-0.01, -2.62, 29.03], [-7.02, -0.02, 29.36], [-10.64, -11.44, 28.04], [-5.18, -2.21, 27.81], [-7.64, -0.22, 27.3]], "relaxed_positions_A": [[-4.35, -5.53, 7.28], [-5.34, -3.91, 8.3], [-4.48, -1.9, 8.08], [-5.73, -0.21, 8.83], [-7.25, -4.28, 9.35], [-2.99, -2.29, 10.09], [-1.16, -0.62, 10.76], [-5.7, -4.68, 11.34], [-4.28, -2.74, 12.23], [-5.71, -1.05, 12.63], [-7.39, -5.11, 13.26], [-2.85, -3.3, 13.88], [-1.43, -1.6, 14.29], [-5.71, -5.54, 15.13], [-4.03, -3.73, 15.75], [-5.71, -1.91, 16.38], [-7.13, -5.85, 17.22], [-2.85, -4.16, 17.62], [-1.68, -2.34, 18.25], [-2.85, -0.52, 18.87], [-4.28, -4.71, 19.28], [-5.71, -2.77, 20.12], [-4.03, -0.96, 20.74], [-2.93, -5.07, 21.43], [-7.1, -3.14, 22.21], [-2.94, -1.48, 22.65], [-4.65, -5.53, 23.33], [-5.76, -3.62, 23.96], [-4.32, -1.91, 24.4], [-8.62, -6.0, 25.24], [-6.74, -4.14, 25.87], [-2.45, -1.97, 26.31], [-1.49, -11.4, 7.28], [-2.49, -9.78, 8.3], [-1.62, -7.78, 8.08], [-2.88, -6.08, 8.83], [-4.39, -10.16, 9.35], [-0.14, -8.17, 10.09], [-9.72, -6.5, 10.76], [-2.85, -10.56, 11.34], [-1.43, -8.62, 12.23], [-2.85, -6.93, 12.63], [-4.53, -10.99, 13.26], [0.0, -9.17, 13.88], [-9.99, -7.48, 14.29], [-2.85, -11.42, 15.13], [-1.18, -9.6, 15.75], [-2.85, -7.79, 16.38], [-4.28, -11.73, 17.22], [-11.42, -10.03, 17.62], [-10.24, -8.22, 18.25], [0.0, -6.4, 18.87], [-1.43, -10.59, 19.28], [-2.85, -8.65, 20.12], [-1.18, -6.83, 20.74], [-0.15, -11.02, 21.44], [-4.3, -9.03, 22.13], [-11.39, -7.35, 22.58], [-1.86, -11.38, 23.3], [-3.03, -9.53, 23.92], [-1.48, -7.88, 24.18], [-5.93, -11.32, 25.6], [-4.04, -9.71, 25.86], [-0.61, -8.61, 26.39], [-10.05, -5.53, 7.28], [-11.05, -3.91, 8.3], [-10.18, -1.9, 8.08], [-0.02, -0.21, 8.83], [-1.54, -4.28, 9.35], [-8.7, -2.29, 10.09], [-6.87, -0.62, 10.76], [-11.41, -4.68, 11.34], [-9.99, -2.74, 12.23], [0.0, -1.05, 12.63], [-1.68, -5.11, 13.26], [-8.56, -3.3, 13.88], [-7.13, -1.6, 14.29], [0.0, -5.54, 15.13], [-9.74, -3.73, 15.75], [0.0, -1.91, 16.38], [-1.43, -5.85, 17.22], [-8.56, -4.16, 17.62], [-7.39, -2.34, 18.25], [-8.56, -0.52, 18.87], [-9.99, -4.71, 19.28], [0.0, -2.77, 20.12], [-9.74, -0.96, 20.74], [-8.62, -5.06, 21.41], [-1.44, -3.11, 22.19], [-8.52, -1.45, 22.59], [-10.21, -5.56, 23.33], [-0.05, -3.74, 23.88], [-9.92, -2.11, 24.26], [-2.52, -5.6, 24.5], [-1.14, -4.07, 25.77], [-8.3, -2.16, 26.21], [-7.2, -11.4, 7.28], [-8.2, -9.78, 8.3], [-7.33, -7.78, 8.08], [-8.58, -6.08, 8.83], [-10.1, -10.16, 9.35], [-5.84, -8.17, 10.09], [-4.02, -6.5, 10.76], [-8.56, -10.56, 11.34], [-7.13, -8.62, 12.23], [-8.56, -6.93, 12.63], [-10.24, -10.99, 13.26], [-5.71, -9.17, 13.88], [-4.28, -7.48, 14.29], [-8.56, -11.42, 15.13], [-6.88, -9.6, 15.75], [-8.56, -7.79, 16.38], [-9.99, -11.73, 17.22], [-5.71, -10.03, 17.62], [-4.53, -8.22, 18.25], [-5.71, -6.4, 18.87], [-7.13, -10.59, 19.28], [-8.56, -8.65, 20.12], [-6.88, -6.83, 20.74], [-5.8, -10.98, 21.41], [-10.04, -9.05, 22.04], [-5.74, -7.38, 22.57], [-7.36, -11.42, 23.33], [-8.65, -9.58, 23.73], [-7.14, -7.95, 24.2], [-11.15, -11.75, 24.41], [-9.98, -9.87, 25.46], [-7.78, -9.47, 26.9], [-10.69, -9.97, 50.4], [-2.24, -10.1, 49.67], [-8.01, -8.67, 49.76], [-11.03, -8.66, 48.68], [-7.11, -5.64, 48.7], [-5.3, -4.41, 48.78], [-4.86, -7.29, 47.42], [-10.29, -5.79, 47.8], [-3.88, -4.35, 46.94], [-2.19, -5.77, 46.97], [-9.67, -8.73, 46.77], [-1.3, -8.66, 45.78], [-6.93, -10.16, 45.72], [-10.05, -10.12, 45.07], [-6.12, -7.21, 44.52], [-9.26, -7.2, 43.87], [-3.43, -5.71, 43.81], [-6.48, -5.84, 42.81], [-2.58, -8.63, 42.74], [-0.84, -7.3, 42.72], [-0.07, -10.23, 41.86], [-5.77, -8.78, 41.84], [-10.77, -7.28, 40.97], [-9.03, -8.63, 40.93], [-5.14, -5.83, 40.88], [-8.19, -5.69, 39.87], [-2.36, -7.21, 39.81], [-5.5, -7.18, 39.17], [-1.57, -10.14, 38.61], [-4.71, -10.14, 37.97], [-10.29, -8.65, 37.9], [-1.94, -8.78, 36.9], [-9.44, -5.7, 36.83], [-7.71, -4.36, 36.81], [-6.94, -7.29, 35.96], [-1.23, -5.84, 35.94], [-6.22, -4.34, 35.06], [-4.48, -5.69, 35.03], [-0.6, -8.77, 34.98], [-3.65, -8.63, 33.97], [-9.23, -10.15, 33.9], [-0.95, -10.12, 33.26], [-8.71, -7.15, 32.64], [-0.34, -7.43, 31.79], [-5.92, -5.71, 31.9], [-9.06, -5.79, 30.9], [-5.05, -8.66, 31.04], [-3.4, -7.25, 30.86], [-3.39, -10.21, 28.87], [-8.01, -8.79, 30.08], [-2.38, -7.18, 28.9], [-0.65, -8.62, 28.79], [-7.68, -5.8, 29.05], [-10.92, -5.7, 27.91], [-5.24, -6.89, 26.72], [-8.31, -7.15, 27.42], [-10.69, -4.09, 50.4], [-2.24, -4.23, 49.67], [-8.01, -2.79, 49.76], [-11.03, -2.78, 48.68], [-7.11, -11.52, 48.7], [-5.3, -10.28, 48.78], [-4.86, -1.42, 47.42], [-10.29, -11.67, 47.8], [-3.88, -10.22, 46.94], [-2.19, -11.65, 46.97], [-9.67, -2.86, 46.77], [-1.3, -2.78, 45.78], [-6.93, -4.28, 45.72], [-10.05, -4.24, 45.07], [-6.12, -1.33, 44.52], [-9.26, -1.32, 43.87], [-3.43, -11.59, 43.81], [-6.48, -11.71, 42.81], [-2.58, -2.76, 42.74], [-0.84, -1.42, 42.72], [-0.07, -4.36, 41.86], [-5.77, -2.9, 41.84], [-10.77, -1.41, 40.97], [-9.03, -2.75, 40.93], [-5.14, -11.71, 40.88], [-8.19, -11.57, 39.87], [-2.36, -1.33, 39.81], [-5.5, -1.3, 39.17], [-1.57, -4.27, 38.61], [-4.71, -4.26, 37.97], [-10.29, -2.77, 37.9], [-1.94, -2.9, 36.9], [-9.44, -11.57, 36.83], [-7.71, -10.24, 36.81], [-6.94, -1.42, 35.96], [-1.23, -11.72, 35.94], [-6.22, -10.22, 35.06], [-4.48, -11.57, 35.03], [-0.6, -2.89, 34.98], [-3.65, -2.76, 33.97], [-9.23, -4.27, 33.9], [-0.95, -4.24, 33.26], [-8.61, -1.36, 32.62], [-0.34, -1.18, 31.95], [-5.7, -11.69, 32.1], [-8.75, -11.65, 30.99], [-4.84, -2.91, 30.92], [-3.33, -1.36, 30.48], [-2.21, -4.35, 30.39], [-8.46, -2.82, 29.83], [-1.91, -1.47, 28.69], [-0.03, -2.57, 28.99], [-6.99, -0.06, 29.44], [-10.66, -11.4, 28.09], [-5.24, -2.26, 27.91], [-7.61, -0.14, 27.37]], "largest_force_eV_per_A": 0.025}, "notes_on_the_results": {"warnings": ["The joined cell has rearranged, moving an atom of Ag in AgAlS₂ by 2.5 Å and an atom of Ba in Ba₃P₄ by 1.5 Å, and another search could end elsewhere."]}, "run_times": ["structure search with the learned potential PET-MAD and D3 (240 atoms): 727 s on 16 vCPUs (AMD EPYC).", "r²SCAN+rVV10 potentials and edges of a bulk crystal in our DFT code, 2 runs (8 to 14 atoms): 5 to 18 s each on 16 vCPUs (AMD EPYC, Intel Xeon).", "HSE06 band edges of a bulk crystal in our DFT code, 2 runs (8 to 14 atoms): 9 to 19 s each on 16 vCPUs (AMD EPYC).", "r²SCAN+rVV10 relaxation of a slab in our DFT code, 5 runs (112 to 240 atoms): 170 to 1,447 s each on 16 vCPUs (Intel Xeon).", "r²SCAN+rVV10 single point of a slab in our DFT code, 5 runs (112 to 240 atoms): 55 to 1,148 s each on 16 vCPUs (Intel Xeon)."]}